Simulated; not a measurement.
{"formula": "CaAgGa2", "space_group": "Pnma", "property": "Bader charges", "method": {"name": "r²SCAN, with Bader's analysis of the density", "program": "our DFT code", "known_error": "In our tests on over 100 crystals, our DFT code's and VASP's mean charges of an element differed by 0.01 e in the median, and by about 0.3 e at most, in perchlorates, where our DFT code's match a calculation with all the electrons."}, "notes": ["Sites are numbered by element in the order of the structure's list, and are given only where an element's atoms differ by 0.05 e or more.", "A Bader charge is not an oxidation state: in a salt it's usually smaller, and in an alloy it also counts how the atoms share the space.", "Our own script averages the atoms' charges, and gives any maximum of the density on a bond between two like atoms of a non-metal or metalloid to those atoms.", "Electrons between the atoms, as in an electride, count as an atom's unless the density has a maximum there."], "caution": "The crystal's structure or ground state is in some doubt; see the notes after the results.", "values": {"mean_charges_e": {"Ca": 1.36, "Ag": -0.54, "Ga": -0.41}, "charges_of_unlike_sites_e": {"Ga1": -0.45, "Ga2": -0.37}, "mean_basin_volumes_Å3": {"Ca": 13.8, "Ag": 23.3, "Ga": 21.0}}, "structure": {"cell": {"a": 7.019, "b": 4.321, "c": 10.433}, "sites": [["Ca", "4c", 0.2257, 0.25, 0.1741], ["Ag", "4c", 0.4577, 0.25, 0.9004], ["Ga", "4c", 0.0749, 0.25, 0.8545], ["Ga", "4c", 0.2911, 0.25, 0.4654]], "relaxed_in": "r²SCAN", "starting_structure": "a guess, made by putting other elements into another crystal's structure, and relaxing or resizing it with learned potentials"}, "ground_state": {"method": "r²SCAN", "program": "our DFT code", "energy_above_hull_meV_per_atom": 2, "magnetic_order": "none"}, "notes_on_the_results": {"notes": ["The remaining notes are on the crystal's structure and ground state.", "Learned potentials relaxed some other structures of this formula and put them higher, and DFT didn't calculate them, so one may still be lower."]}, "run_times": {"this_property": ["Our DFT code, r²SCAN single point with Bader charges (16 atoms, 288 k-points): 21 s on 16 vCPUs (AMD EPYC)."]}}